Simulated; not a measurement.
{"formula": "BaAuGe", "space_group": "P-6m2", "property": "orbital make-up of the electronic states", "method": {"name": "r²SCAN, with Löwdin's projections of the states", "program": "our DFT code", "known_error": "In our tests on 61 crystals, our DFT code and VASP agreed within 0.05 eV on a centre and 1 point on a share nine times in ten, but another choice of orbitals often changes a share by 10 to 60% of itself, and typically moves a centre by 0.1 eV, or by 0.3 for an early metal's d and 0.7 for a metal's p."}, "notes": ["Our DFT code projects the states on free atoms' orbitals, made orthogonal by Löwdin's method, and our own script averages over energy, so counts and shares are approximate.", "A shell's centre is the mean energy of the middle 80% of its filled states, over all its element's atoms, and its marks are the means around their 10% and 90% points. Its count includes its share of the bonds, so a formally empty shell has one too.", "Energies are from the Fermi level, and states are counted down to −12 eV, or −17 for Ba 5p, Ge 4s and Ge 4p. A shell may have gaps between its marks, so its centre is a mean and needn't be a level. Weight in a distant band can pull a mark far out, and the centre too.", "Densities of states are of both spins, and are converged to about 5%, except beside narrow peaks and in dips. Those at the Fermi level are averaged over about 0.1 eV, so beside a steep edge they take in its tail.", "The rest of the states lies in shells that aren't named, such as most elements' outer s, or in no orbital, as between the atoms. Most metals' empty p shells aren't projected on, so their neighbours' counts and shares take in part of that weight.", "The empty d shell of Ba is projected on for the shares, and not for the counts.", "The d shell of Ba is wide enough to take in part of the neighbours' states, so its weight at the Fermi level can be too high.", "These states are calculated without spin–orbit coupling, which would split Au 5d and Ba 5p."], "caution": "The crystal's structure or ground state is in some doubt; see the notes after the results.", "structure": {"cell": {"a": 4.47, "c": 4.897}, "sites": [["Ba", "1a", 0, 0, 0], ["Au", "1d", "1/3", "2/3", 0.5], ["Ge", "1f", "2/3", "1/3", 0.5]], "relaxed_in": "r²SCAN", "starting_structure": "a guess, made by putting other elements into a known structure and scaling its cell"}, "values": {"filled_shells": {"Ba 5p": {"electrons_per_atom": 6.0, "centre_eV": -13.43, "lower_mark_eV": -13.6, "upper_mark_eV": -13.0}, "Au 5d": {"electrons_per_atom": 9.7, "centre_eV": -4.59, "lower_mark_eV": -5.4, "upper_mark_eV": -3.7}, "Ge 4s": {"electrons_per_atom": 1.7, "centre_eV": -7.96, "lower_mark_eV": -9.1, "upper_mark_eV": -2.6}, "Ge 4p": {"electrons_per_atom": 3.6, "centre_eV": -1.88, "lower_mark_eV": -5.3, "upper_mark_eV": -0.1}}, "states_at_the_fermi_level_per_eV_per_atom": 0.79, "mean_states_per_eV_per_atom_in_ranges_from_the_fermi_level": {"−1.5 to 0 eV": 0.68, "−0.3 to 0 eV": 1.08, "0 to 0.3 eV": 0.47, "0 to 1.5 eV": 0.41}, "shares_at_the_fermi_level_percent": {"Ge 4p": 58, "Ba 5d": 26, "Au 5d": 9, "Ge 4s": 1, "the rest": 7}, "states_at_the_fermi_level_per_eV_per_atom_of_its_element": {"Ba 5d": 0.6, "Au 5d": 0.21, "Ge 4s": 0.026, "Ge 4p": 1.36}}, "ground_state": {"method": "r²SCAN", "program": "our DFT code", "energy_above_hull_meV_per_atom": 37, "magnetic_order": "none"}, "notes_on_the_results": {"notes": ["Within 1.5 eV of the Fermi level the density of states, per eV and atom and averaged over about 0.1 eV, is highest (1.14) at −0.10 eV. It stays above half of that from −0.53 to +0.08 eV. Within 1.5 eV of the Fermi level it is lowest (0.18) at +0.70 eV.", "The remaining notes are on the crystal's structure and ground state.", "The crystal's relaxation moved far from the starting structure."]}, "run_times": {"this_property": ["Our DFT code, r²SCAN single point with density of states, 2 runs (3 atoms, 567 k-points, 4,046-point k-mesh for the density of states): 28 to 46 s each on 4 vCPUs (Intel Xeon).", "Of these, the runs added for the analysis of the shells (methods run: r²SCAN) used 3.1 vCPU-minutes.", "Of these, the runs added for the analysis of the Fermi level (methods run: r²SCAN) used 1.9 vCPU-minutes.", "A calculation may also rest on runs that weren't added for it."]}}